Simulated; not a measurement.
{"property": "structure and energy of a dislocation's core", "host": "ZnO", "host_structure": "wurtzite", "dislocation": "basal 90° Shockley partial", "burgers_vector": "1/3⟨1-100⟩, 1.87 Å long", "line": "⟨11-20⟩", "glide_plane": "(0001)", "form": "Zn core: another bonding, which relaxed from the start 'glide set, with the double-period reconstruction', split or spread over 6 Å; O core: another bonding, which relaxed from the start 'glide set, with the double-period reconstruction', split or spread over 5 Å", "series": "The basal 90° Shockley partial by host and by form, and the dislocations of ZnO.", "cell": "A periodic cell of 288 atoms, 6.5 Å long along the line, has two straight dislocations of opposite sign, joined by a ribbon of I2 stacking fault. Each lies 15 Å from the nearest other, and the cell was strained to cancel its mean stress, except along the line. The two cores are chemically unlike, and can carry opposite charges, which shifts each one's electrostatic potential.", "method": "Plane-wave PAW DFT, at 0 K, with no vibrations or spin–orbit coupling. Every run has a cutoff of 330 eV (the middle of its fade, and below the program's default for many elements) and Gaussian smearing of 0.01 eV. r²SCAN relaxed the structures, at its own lattice. The values in HSE06 and a dielectric-dependent r²SCAN hybrid (23.0% exact exchange, which is 1/ε∞ in r²SCAN) are single points on those. Each supercell's energy follows the DFT code's search for lower electronic states, magnetic ones included. Forces are under 0.005 eV/Å on a 1×1×2 k-mesh that is shifted by a quarter step. The final energies and bands are on Γ-centred meshes, of 1×1×6 in r²SCAN, and 1×1×4 in HSE06 and the dielectric-dependent r²SCAN hybrid.", "search": "Classical potentials, fitted to other crystals of this sort or to this one, relaxed 704 starts from elasticity, some after heating. DFT relaxed 3 of their low or well-known forms. The learned potential PET-MAD then relaxed 320 random leaps from the lowest, and DFT relaxed 2 of its other forms. Any that then split widely, glided or reacted with its partner is left out, though it may be lower. Only neutral, stoichiometric cells of this period were tried.", "definition": "Energies are for each Å of one dislocation, as the mean of the two. The excess is over the same atoms in the perfect crystal, and depends on this cell. The core's energy is that less the array's anisotropic elastic energy and the fault's, such that a lone dipole of width d along x has 2 E_core + 2 K ln(d/b) + γd. So it depends on the choice of b as the core's radius. The excess volume is the cell's over the crystal's for the same atoms, at the crystal's length along the line. Forms are compared by the core's energy, with r²SCAN's elastic and fault energies in every method.", "known_errors": "This kind of calculation missed its check against measurements. Only 4 of 11 HSE06 level depths were within a factor of 1.5 (median error 61%), and those of partials in CdTe, ZnSe and GaN, which charge each other in these cells, were 680–850% too deep. r²SCAN matched 9 of 11 imaged forms, no better than guessing, missing AlN's edge and GaN's mixed core. Two spacings in CdTe were 1% and 11% too wide. Energies and bond lengths are unchecked. For the lowest forms of 12 partials and Lomer dislocations, a cell with 1.8 times the atoms changed the core's energy by 0.005 eV/Å (2%) on average, and the array's HSE06 gap by 0.05 eV (5%). Split and metallic cores can change several times as much. In 19 random cases, twice as many leaps from another seed found a lower form twice, by up to 0.015 eV/Å (4%), and once missed the first search's, by 0.07 eV/Å (12%). In 58 tests of r²SCAN, PBEsol and RPBE on small cells, these settings gave forces within 0.5% of those at 600 eV with the default cores.", "doubts": ["Some of these results are doubtful; see the notes after them."], "excess_energy_eV_per_ang": {"r²SCAN": 0.737, "HSE06": 0.802, "dielectric-dependent r²SCAN hybrid": 0.834}, "agreement": "They span 0.097 eV/Å, or 12% of their mean size.", "in_r²SCAN": {"core_energy_eV_per_ang": 0.46, "elastic_energy_eV_per_ang": 0.243, "prefactor_K_eV_per_ang": 0.12, "fault_energy_mJ_per_m2": 68, "excess_volume_ang3_per_ang": 0.5, "crystal": {"lattice_ang": {"a": 3.235, "c": 5.211}, "stiffness_GPa": {"C11": 211, "C12": 129, "C13": 113, "C33": 221, "C44": 38}}}, "forms": {"energy_over_r²SCAN's_lowest_form_eV_per_ang": {"Zn core: another bonding, which relaxed from the start 'glide set, with the double-period reconstruction', split or spread over 6 Å; O core: another bonding, which relaxed from the start 'glide set, with the double-period reconstruction', split or spread over 5 Å": {"r²SCAN": 0.0, "HSE06": 0.0, "dielectric-dependent r²SCAN hybrid": 0.0}, "glide set, unreconstructed": {"r²SCAN": 0.018, "HSE06": 0.024, "dielectric-dependent r²SCAN hybrid": 0.024}}, "agreement": "No method puts another form more than 0.005 eV/Å below r²SCAN's lowest.", "starts_that_gave_no_form_of_their_own": {"glide set, with the single-period reconstruction": "It became like the form: glide set, unreconstructed."}}, "Kohn_Sham_levels": {"about": "In eV above the perfect crystal's valence edge, as the potential at the atoms farthest from the cores places it, and at the mesh's k-points. They include the shifts from the array's strain and its fault. Where has_gap is false, bands overlap or are partly filled. bands has up to four filled and four empty ones that reach into the gap (in a magnetic cell each is one spin's), each as its lowest and highest level, its filling, and at its end nearest mid-gap its shares within 2.3 bonds of the Zn core and the O core (where an even spread gives 0.11).", "r²SCAN": {"crystal's_gap": 1.26, "highest_filled_level": 0.95, "lowest_empty_level": 0.95, "has_gap": false}, "HSE06": {"crystal's_gap": 2.54, "highest_filled_level": 1.87, "lowest_empty_level": 1.86, "has_gap": false, "bands": [[1.06, 1.12, 1.0, 0.0, 0.87], [1.14, 1.24, 1.0, 0.0, 0.91], [1.47, 1.5, 1.0, 0.0, 0.88], [1.54, 1.65, 1.0, 0.0, 0.99], [1.87, 3.27, 0.07, 0.61, 0.01]]}, "dielectric-dependent r²SCAN hybrid": {"crystal's_gap": 3.36, "highest_filled_level": 2.01, "lowest_empty_level": 2.59, "has_gap": true}}, "structure_in_r²SCAN": {"about": "z is along the line, and y normal to (0001). The atoms nearest to a core are given as element, x, y and z in Å from its middle, and Löwdin charge in e (less the cell's mean). Atoms count as bonded within 1.2 times the crystal's bond, and like ones that share no unlike neighbour within 1.22 times their covalent radii's sum and 1.4 bonds (1.5 if both lack a neighbour). A core is named after the element of most of its oddly bonded atoms.", "cell_ang": [[17.52, -15.75, 0.0], [15.92, 15.75, 0.0], [0.0, 0.0, 6.47]], "Zn core": {"period_ang": 6.47, "in_6.47_ang_of_line": {"rings_of_3_4_5_or_7_atoms": {}, "atoms_without_their_four_usual_neighbours": {"Zn bonded to 3 O": 4}}, "shortest_and_longest_bonds_ang": {"Zn–O": [1.87, 2.12]}, "least_and_greatest_bond_angle_deg": [92, 128], "least_and_greatest_Voronoi_volume_percent_over_the_crystal's": [-3.0, 15.7], "electron's_potential_energy_around_it_over_the_far_atoms'_eV": -0.65, "atoms": ["Zn -0.22 0.10 4.83 1.30", "Zn -0.22 0.10 1.61 1.30", "O 0.23 -0.73 6.45 -1.33", "O -0.75 -0.73 3.22 -1.33", "O -0.21 1.99 1.61 -1.36", "O -0.21 1.99 4.83 -1.36", "Zn 2.23 -0.01 6.45 1.34", "Zn 2.62 0.13 3.22 1.30", "Zn -2.72 -0.03 3.22 1.35", "Zn -0.26 -2.76 6.45 1.35", "Zn -0.39 -2.78 3.22 1.35", "Zn -1.08 2.71 6.45 1.36", "Zn -1.10 2.72 3.22 1.36", "O 2.97 -0.74 4.84 -1.34", "O 2.98 -0.74 1.60 -1.34", "Zn -3.10 0.09 6.45 1.30", "O 2.45 1.93 6.45 -1.36", "Zn 1.64 2.72 1.58 1.36", "Zn 1.65 2.72 4.85 1.36", "O 2.47 2.01 3.22 -1.36", "O 0.67 -3.26 1.64 -1.35", "O 0.67 -3.26 4.80 -1.35", "O -2.87 1.91 3.22 -1.36", "O -2.89 1.97 6.45 -1.36", "O -3.52 -0.74 1.61 -1.35", "O -3.52 -0.74 4.83 -1.35"]}, "O core": {"period_ang": 6.47, "in_6.47_ang_of_line": {"rings_of_3_4_5_or_7_atoms": {}, "atoms_without_their_four_usual_neighbours": {"O bonded to 3 Zn": 4}}, "shortest_and_longest_bonds_ang": {"Zn–O": [1.84, 2.16]}, "least_and_greatest_bond_angle_deg": [94, 131], "least_and_greatest_Voronoi_volume_percent_over_the_crystal's": [-4.5, 10.8], "electron's_potential_energy_around_it_over_the_far_atoms'_eV": 0.55, "atoms": ["O 0.06 -0.08 3.24 -1.34", "O 0.07 -0.08 6.43 -1.32", "Zn -0.32 0.68 1.60 1.39", "Zn 0.60 0.71 4.83 1.39", "Zn 0.01 -1.95 3.22 1.37", "Zn 0.01 -1.95 6.45 1.37", "O -2.37 0.03 1.60 -1.35", "O 2.59 0.07 4.83 -1.35", "O -2.59 -0.07 4.84 -1.35", "O 0.10 2.68 1.59 -1.35", "O 0.23 2.71 4.83 -1.35", "O 2.73 0.00 1.59 -1.35", "O 0.88 -2.68 1.60 -1.36", "O 0.90 -2.68 4.83 -1.37", "Zn -3.09 0.69 3.23 1.37", "Zn -3.12 0.69 6.45 1.36", "Zn -2.61 -1.90 1.60 1.36", "Zn 2.65 -1.88 1.60 1.36", "O -1.82 -2.69 6.46 -1.36", "O -1.82 -2.69 3.21 -1.36", "Zn 2.67 -1.87 4.83 1.36", "Zn -2.64 -1.95 4.84 1.37", "Zn -0.83 3.21 6.42 1.36", "Zn -0.82 3.21 3.25 1.36", "Zn 3.36 0.70 3.20 1.37", "Zn 3.37 0.70 6.45 1.37", "Zn 2.02 3.14 1.59 1.36"]}}, "notes_on_the_results": {"doubts": ["In r²SCAN this cell has little or no gap, so its energy and structure may depend on the few k-points along the line, and a hybrid's gap or moments there can be false.", "A core is split or spread over 6 Å, so its parts lie nearer to the other dislocation than its middle does, and its energy depends on this cell more than a compact one's.", "The DFT code warned of gap_may_close in HSE06 and the dielectric-dependent r²SCAN hybrid."]}, "run_times": ["r²SCAN relaxations of a clean dipole's atoms and cell, in the DFT code, 4 runs (288 atoms): 547 to 1,049 s each on 16 vCPUs (AMD EPYC).", "r²SCAN single point of a clean dipole, with a search for lower electronic states, in the DFT code (288 atoms): 848 s on 16 vCPUs (AMD EPYC).", "HSE06 single point of a clean dipole, with a search for lower electronic states, in the DFT code (288 atoms): 113 s on one H200.", "dielectric-dependent r²SCAN hybrid single point of a clean dipole, with a search for lower electronic states, in the DFT code (288 atoms): 63 s on one H200.", "r²SCAN relaxations of the stacking fault alone, in the DFT code (12 atoms): 40 s on 8 vCPUs (AMD EPYC).", "a search for other forms of the cores, with the learned potential PET-MAD, 2 runs (288 atoms): 568 to 640 s each on 16 vCPUs (AMD EPYC, Intel Xeon).", "r²SCAN single point of the perfect supercell, with a search for lower electronic states, in the DFT code (288 atoms): 206 s on 16 vCPUs (AMD EPYC).", "HSE06 single point of the perfect supercell, with a search for lower electronic states, in the DFT code (288 atoms): 29 s on one H200.", "dielectric-dependent r²SCAN hybrid single point of the perfect supercell, with a search for lower electronic states, in the DFT code (288 atoms): 43 s on one H200."]}